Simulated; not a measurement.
{"title": "Cl dissolved in TiAl, between its sites and at its vacancies", "series": ["Cl in intermetallic compounds, at vacancies", "Cl in intermetallic compounds, between the sites", "Light impurities in TiAl, at Al vacancies", "Light impurities in TiAl, at Ti vacancies", "Light impurities in TiAl, between the sites"], "method": "Plane-wave PAW DFT in VASP 6.6.1, in a neutral periodic cell of the ideal crystal, of fixed size, with no spin–orbit coupling. The supercells have no spin, though PBEsol tested the guest's main structures for a moment. The learned potentials PET-MAD-S 1.6 and PET-OMat-S 1.0 proposed structures and shaped the optimiser's steps, and give none of the values. r²SCAN relaxed them with quicker settings: a coarse 2×2×2 k-mesh, a smearing of 0.2 eV, a cutoff of 400 eV, and softer PAW datasets, some with fewer semicore shells. Those also gave the guest's force constants, by central differences with the host held still. Its final energies are single points at 500 eV, with the recommended or harder datasets, on a 5×5×4 mesh in the coarse mesh's density (Harris's energy), extrapolated from a smearing of 0.1 eV to none. For those each structure was given any symmetry that it had within 0.1 Å, and stretched to those datasets' lattice, which was relaxed at 800 eV. r²SCAN+rVV10, PBEsol and RPBE gave single points at those structures on the coarse mesh, stretched to each one's own lattice (for r²SCAN+rVV10 only to first order, by the pressure), and take r²SCAN's correction for the mesh and its force constants. Each relaxed its own gases and elements.", "search": "Each potential relaxed the guest from starts all over the crystal and within 2.8 Å of each vacancy, and shook the lowest forms. Forms with a neighbour of another element in the vacancy, and the guest at that neighbour's site, were also sought. r²SCAN screened the unlike low ones by single points, and relaxed the likeliest. A lower form can be missed, and the guest meets no other defect or guest. Twenty random cases were searched again, harder and from another seed but with the same potentials. They gave no lower interstitial, and one trap that was 0.04 eV lower. ", "definitions": "A solution energy is that of putting one guest atom in the crystal, in the lowest form found, and is positive where that costs energy. It's static unless it has the zero-point energies, of the guest and the gas alone. At a vacancy the guest may take the empty site or lie beside it, and the removed atom joins its own pure element (face-centred cubic Al; hexagonal close-packed Ti), so those energies are lower in a crystal that is poor in that element, and the sites are not for one equilibrium. A binding energy is that gained when an interstitial guest meets a vacancy that is already there. A solubility is the guests per host atom in equilibrium with 1 bar of each named gas, for an ideal gas and guests that don't meet. Above about −2 it only says how far the guest's activity must fall for the solution to be dilute, and any compound that the guest forms with the host would cap it. Values at a temperature count the guest's own harmonic vibrations and its equivalent places, but not the host's vibrations, expansion, melting or changes of phase, which can be worth a decade or two. A relaxation volume is the defect's swelling of the crystal at a fixed shape: the rise in the cell's pressure times its volume, over the bulk modulus for an even scaling of the perfect crystal. A free crystal's can differ much where the crystal is anisotropic or its atoms shift under pressure, and a small one even in sign. The strain energy is roughly what the even swelling would release, and hasn't been taken off.", "known_errors": "We found no sound measurement for this sort of guest and host, so these values are unchecked. In tests, a still finer mesh moved solution and binding energies by up to 0.07 eV (6%) in eight cases, harder datasets at 600 eV by up to 0.04 eV (1%) in six, and a self-consistent density moved five solution energies by up to 0.03 eV (1%). Seventeen metals' vacancies were within 3% of a second program's. The fine mesh's own correction can be 0.6 eV (20 to 60%), so the other methods, which borrow it, aren't wholly independent. The cell's size wasn't tested. Relaxation volumes come from the coarse mesh, and were up to 12% off for five interstitials, and probably about 20% for copper's vacancy, though one doubtful test gave 50%.", "doubts": ["In tests with spin in another program, r²SCAN gave this crystal moments, alone or around a vacancy, which are probably an error of that functional. These runs leave them out."], "host": {"name": "TiAl", "structure": "CuAu type", "space_group": "P4/mmm (123)", "r²SCAN lattice constants, Å": [2.812, 2.812, 4.065], "r²SCAN bulk modulus, under a uniform stretch with no relaxation, GPa": 121, "supercell": "96 sites, about 11 Å or more from their images", "formation energy, eV per atom": {"r²SCAN": -0.45, "r²SCAN+rVV10": -0.45, "PBEsol": -0.41, "RPBE": -0.4}, "r²SCAN mean Bader charges, e": {"Ti": 0.76, "Al": -0.76}}, "forms": {"as an interstitial": {"solution energy, eV": {"from Cl₂ gas": {"static": {"r²SCAN": 2.07, "r²SCAN+rVV10": 1.91, "PBEsol": 1.58, "RPBE": 2.3}, "with zero-point energies": {"r²SCAN": 2.12, "r²SCAN+rVV10": 1.96, "PBEsol": 1.63, "RPBE": 2.35}}, "from HCl, leaving H₂": {"static": {"r²SCAN": 3.05, "r²SCAN+rVV10": 2.88, "PBEsol": 2.51, "RPBE": 3.21}, "with zero-point energies": {"r²SCAN": 3.07, "r²SCAN+rVV10": 2.9, "PBEsol": 2.53, "RPBE": 3.23}}}, "agreement": "r²SCAN, r²SCAN+rVV10, PBEsol and RPBE put the static solution energy from Cl₂ gas from 1.58 to 2.30 eV, a spread of 35% of r²SCAN's value.", "log₁₀ of the solubility in this form": {"under Cl₂": {"100 °C": {"r²SCAN": -33.5, "r²SCAN+rVV10": -31.3, "PBEsol": -26.8, "RPBE": -36.6}, "400 °C": {"r²SCAN": -20.8, "r²SCAN+rVV10": -19.6, "PBEsol": -17.1, "RPBE": -22.5}, "800 °C": {"r²SCAN": -14.8, "r²SCAN+rVV10": -14.1, "PBEsol": -12.5, "RPBE": -15.9}}, "under HCl and H₂": {"100 °C": {"r²SCAN": -46.8, "r²SCAN+rVV10": -44.5, "PBEsol": -39.6, "RPBE": -49.1}, "400 °C": {"r²SCAN": -28.4, "r²SCAN+rVV10": -27.1, "PBEsol": -24.4, "RPBE": -29.6}, "800 °C": {"r²SCAN": -19.7, "r²SCAN+rVV10": -18.9, "PBEsol": -17.2, "RPBE": -20.5}}}, "r²SCAN's lowest form": {"form": "The guest lies 1.32 Å from the nearest site, which is one of Al. Site with no atom of its own within 0.7 Å: Al (1.3 Å from the guest). An atom of Al (2.1 Å from the guest) lies off the sites, or shares one.", "guest's nearest atoms' distances, Å": {"Al": [2.14], "Ti": [2.32, 2.32, 2.32, 2.32]}, "guest's Bader charge, e": -1.35, "guest's Bader volume, Å³": 17.2, "quanta of the guest's vibrations, meV": [43, 43, 49], "relaxation volume, Å³": 22.5, "strain energy of the fixed cell, eV": 0.12, "atoms around the guest (x y z from it, Å)": "Al 0.00 0.00 -2.14; Ti -1.52 1.52 0.88; Ti -1.52 -1.52 0.88; Ti 1.52 1.52 0.88; Ti 1.52 -1.52 0.88; Al 0.00 0.00 2.84; Al -2.83 0.00 -1.39; Al 2.83 0.00 -1.39; Al 0.00 2.83 -1.39; Al 0.00 -2.83 -1.39"}}, "at the Al vacancy": {"lone vacancy's formation energy, eV": {"r²SCAN": 3.06, "r²SCAN+rVV10": 3.13, "PBEsol": 2.88, "RPBE": 2.72}, "solution energy, with the making of the vacancy, eV": {"from Cl₂ gas": {"static": {"r²SCAN": 1.68, "r²SCAN+rVV10": 1.53, "PBEsol": 1.19, "RPBE": 1.78}, "with zero-point energies": {"r²SCAN": 1.71, "r²SCAN+rVV10": 1.55, "PBEsol": 1.22, "RPBE": 1.81}}, "from HCl, leaving H₂": {"static": {"r²SCAN": 2.66, "r²SCAN+rVV10": 2.5, "PBEsol": 2.13, "RPBE": 2.69}, "with zero-point energies": {"r²SCAN": 2.65, "r²SCAN+rVV10": 2.49, "PBEsol": 2.13, "RPBE": 2.69}}}, "binding energy, eV": {"static": {"r²SCAN": 3.45, "r²SCAN+rVV10": 3.51, "PBEsol": 3.26, "RPBE": 3.24}, "with zero-point energies": {"r²SCAN": 3.48, "r²SCAN+rVV10": 3.54, "PBEsol": 3.29, "RPBE": 3.26}}, "agreement": "r²SCAN, r²SCAN+rVV10, PBEsol and RPBE put the static binding energy from 3.24 to 3.51 eV, a spread of 8% of r²SCAN's value.", "log₁₀ of the vacancies per host atom that would trap half of the guests": {"100 °C": {"r²SCAN": -47.6, "r²SCAN+rVV10": -48.4, "PBEsol": -45.0, "RPBE": -44.7}, "400 °C": {"r²SCAN": -26.8, "r²SCAN+rVV10": -27.2, "PBEsol": -25.3, "RPBE": -25.2}, "800 °C": {"r²SCAN": -17.1, "r²SCAN+rVV10": -17.4, "PBEsol": -16.2, "RPBE": -16.1}}, "in r²SCAN": {"form": "The guest lies 0.78 Å from the nearest site, which is one of Al. Site with no atom of its own within 0.7 Å: Al (0.8 Å from the guest).", "guest's nearest atoms' distances, Å": {"Ti": [2.44, 2.44, 2.44, 2.44], "Al": [3.01, 3.01, 3.01, 3.01]}, "guest's Bader charge, e": -1.03, "guest's Bader volume, Å³": 19.0, "quanta of the guest's vibrations, meV": [27, 29, 29], "relaxation volume, Å³": 6.8, "strain energy of the fixed cell, eV": 0.01, "atoms around the guest (x y z from it, Å)": "Ti 1.45 1.45 1.34; Ti 1.45 -1.45 1.34; Ti -1.45 1.45 1.34; Ti -1.45 -1.45 1.34; Al 0.00 2.90 -0.80; Al 0.00 -2.90 -0.80; Al -2.90 0.00 -0.80; Al 2.90 0.00 -0.80; Al 0.00 0.00 3.32"}}, "at the Ti vacancy": {"lone vacancy's formation energy, eV": {"r²SCAN": 2.07, "r²SCAN+rVV10": 2.14, "PBEsol": 1.97, "RPBE": 1.8}, "solution energy, with the making of the vacancy, eV": {"from Cl₂ gas": {"static": {"r²SCAN": 1.57, "r²SCAN+rVV10": 1.41, "PBEsol": 1.07, "RPBE": 1.68}, "with zero-point energies": {"r²SCAN": 1.59, "r²SCAN+rVV10": 1.44, "PBEsol": 1.09, "RPBE": 1.7}}, "from HCl, leaving H₂": {"static": {"r²SCAN": 2.54, "r²SCAN+rVV10": 2.38, "PBEsol": 2.0, "RPBE": 2.59}, "with zero-point energies": {"r²SCAN": 2.54, "r²SCAN+rVV10": 2.38, "PBEsol": 2.0, "RPBE": 2.58}}}, "binding energy, eV": {"static": {"r²SCAN": 2.58, "r²SCAN+rVV10": 2.64, "PBEsol": 2.48, "RPBE": 2.43}, "with zero-point energies": {"r²SCAN": 2.6, "r²SCAN+rVV10": 2.66, "PBEsol": 2.5, "RPBE": 2.46}}, "agreement": "r²SCAN, r²SCAN+rVV10, PBEsol and RPBE put the static binding energy from 2.43 to 2.64 eV, a spread of 8% of r²SCAN's value.", "log₁₀ of the vacancies per host atom that would trap half of the guests": {"100 °C": {"r²SCAN": -36.4, "r²SCAN+rVV10": -37.1, "PBEsol": -35.0, "RPBE": -34.4}, "400 °C": {"r²SCAN": -20.8, "r²SCAN+rVV10": -21.2, "PBEsol": -20.1, "RPBE": -19.7}, "800 °C": {"r²SCAN": -13.6, "r²SCAN+rVV10": -13.9, "PBEsol": -13.1, "RPBE": -12.9}}, "in r²SCAN": {"form": "The guest lies 0.78 Å from the nearest site, which is one of Al. Site with no atom of its own within 0.7 Å: Al (0.8 Å from the guest). An atom of Al (3.4 Å from the guest) stands on a site of Ti.", "guest's nearest atoms' distances, Å": {"Ti": [2.43, 2.45, 2.45, 2.45], "Al": [2.99, 2.99, 3.03, 3.03]}, "guest's Bader charge, e": -1.02, "guest's Bader volume, Å³": 19.0, "quanta of the guest's vibrations, meV": [28, 28, 29], "relaxation volume, Å³": 5.2, "strain energy of the fixed cell, eV": 0.01, "atoms around the guest (x y z from it, Å)": "Ti 1.41 -1.41 1.39; Ti 1.43 1.48 1.32; Ti -1.48 -1.43 1.32; Ti -1.46 1.46 1.32; Al -0.06 -2.89 -0.79; Al 2.89 0.06 -0.79; Al -0.02 2.92 -0.82; Al -2.92 0.02 -0.82; Al -0.03 0.03 3.33; Al 1.35 -1.35 -2.83; Ti 1.41 1.41 -2.87; Ti -1.41 -1.41 -2.87"}}}, "run_times": ["a perfect crystal, relaxed in r²SCAN in VASP, 4 runs (1 to 2 atoms): 39 to 251 s each on 32 vCPUs (AMD EPYC).", "a perfect crystal, relaxed in PBEsol in VASP, 3 runs (1 to 2 atoms): 27 to 151 s each on 32 vCPUs (AMD EPYC, Intel Xeon).", "a perfect crystal, relaxed in RPBE in VASP, 3 runs (1 to 2 atoms): 27 to 138 s each on 32 vCPUs (AMD EPYC).", "a perfect crystal, relaxed in r²SCAN+rVV10 in VASP, 3 runs (1 to 2 atoms): 52 to 262 s each on 32 vCPUs (AMD EPYC).", "a reference gas, relaxed in r²SCAN in VASP, with its vibrations, 3 runs (2 atoms): 197 to 272 s each on 16 vCPUs (AMD EPYC).", "a reference gas, relaxed in PBEsol in VASP, with its vibrations, 3 runs (2 atoms): 118 to 195 s each on 16 vCPUs (AMD EPYC).", "a reference gas, relaxed in RPBE in VASP, with its vibrations, 3 runs (2 atoms): 90 to 118 s each on 16 vCPUs (AMD EPYC).", "a reference gas, relaxed in r²SCAN+rVV10 in VASP, with its vibrations, 3 runs (2 atoms): 550 to 918 s each on 16 vCPUs (AMD EPYC).", "single points in r²SCAN and r²SCAN+rVV10 in VASP, with Bader charges by critic2, and r²SCAN's levels on the fine mesh, 9 runs (95 to 97 atoms): 2,864 to 7,224 s each on 32 vCPUs (AMD EPYC, Intel Xeon).", "a PBEsol single point in VASP, on the coarse mesh, 9 runs (95 to 97 atoms): 447 to 834 s each on 16 vCPUs (AMD EPYC).", "a RPBE single point in VASP, on the coarse mesh, 9 runs (95 to 97 atoms): 506 to 865 s each on 16 vCPUs (AMD EPYC, Intel Xeon).", "a search for forms and paths with the learned potential PET-MAD-S 1.6, which only proposes structures (97 atoms): 1,056 s on 8 vCPUs (AMD EPYC).", "a search for forms and paths with the learned potential PET-OMat-S 1.0, which only proposes structures (97 atoms): 439 s on 8 vCPUs (AMD EPYC).", "the choice of the next runs, with any further paths from the learned potential PET-MAD-S 1.6, 11 runs: 2 to 325 s each on 4 vCPUs (AMD EPYC, Intel Xeon).", "a r²SCAN single point in VASP, to screen a proposed structure, 23 runs (95 to 97 atoms): 516 to 3,200 s each on 16 vCPUs (AMD EPYC, Intel Xeon).", "a r²SCAN relaxation in VASP, with the guest's force constants, 5 runs (96 to 97 atoms): 1,696 to 3,794 s each on 32 vCPUs (AMD EPYC, Intel Xeon).", "a r²SCAN search for a saddle in VASP, with the guest's force constants and a descent to its ends, 10 runs (97 atoms): 1,161 to 10,443 s each on 32 vCPUs (AMD EPYC).", "a r²SCAN search for a saddle in VASP, from an elastic band, with the guest's force constants and a descent to its ends (97 atoms): 2,666 s on 32 vCPUs (Intel Xeon).", "PBEsol single points in VASP, with and without spin, 4 runs (96 to 97 atoms): 1,175 to 1,737 s each on 16 vCPUs (AMD EPYC, Intel Xeon).", "a search for single sites' forms with the learned potential PET-MAD-S 1.6, which only proposes structures, 2 runs (95 atoms): 274 to 275 s each on 4 vCPUs (AMD EPYC).", "a search for single sites' forms with the learned potential PET-OMat-S 1.0, which only proposes structures, 2 runs (95 atoms): 157 to 168 s each on 4 vCPUs (AMD EPYC).", "a r²SCAN relaxation in VASP, 3 runs (95 atoms): 1,170 to 1,237 s each on 32 vCPUs (AMD EPYC, Intel Xeon).", "a search for the guest's forms at a vacancy with the learned potential PET-MAD-S 1.6, which only proposes structures, 4 runs (96 atoms): 142 to 283 s each on 8 vCPUs (AMD EPYC, Intel Xeon).", "a search for the guest's forms at a vacancy with the learned potential PET-OMat-S 1.0, which only proposes structures, 2 runs (96 atoms): 85 to 92 s each on 8 vCPUs (Intel Xeon)."]}